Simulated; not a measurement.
{"property": "segregation of a dopant, solute or vacancy to a planar fault", "host": "InP", "host_structure": "zinc-blende", "fault": "antiphase boundary on (1 1 0)", "guest": "interstitial He, neutral", "series": ["Interstitials at the antiphase boundary on (1 1 0) in zinc-blende InP"], "definition": "A segregation energy is that of the cell with the guest at a site, less that with it at the reference, 5.2 Å from the fault's middle. A negative one means that the fault binds the guest. The two elements change places across the boundary, so that as built like atoms bond, as many of each. As the clean fault relaxed, its two sides moved 0.7 Å sideways from the ideal structure's. The record is for this charge alone, which needn't be the stable one.", "method": "r²SCAN, with plane waves and PAW, in a fixed periodic cell of 192 sites, in which the faults lie 17 Å apart and the guest 11.8 Å from its images. The learned potential PET-MAD, which knows no charge, relaxed 32 starts, in the empty spheres and bonds near the fault and far from it. r²SCAN relaxed every atom from 9 starts, among them the potential's lowest forms, shaken and without symmetry. The plane waves faded out smoothly about a cutoff of 360 eV, with Gaussian smearing of 0.01 eV, and energies are taken to zero width. The k-mesh was 2×2×1, shifted off Γ. The DFT code's search for lower electronic states ran on each final structure, and included magnetic ones. HSE06 and PBEsol repeated the main sites as single points on r²SCAN's structures, at 300 and 300 eV. The structures were scaled by 0.995 for PBEsol, which brings the pure host to that functional's own volume. There is no spin–orbit coupling, and no vibration or temperature. Neighbours are listed out to 3.12 Å, or to 1.22 times the nearest one's distance if that is more.", "known_errors": "No segregation energy has been checked against a measurement. Wider or longer cells moved ten guests' energies by 0.003 eV (3%) on average, and at most by 0.019. A search with about three times the starts, and harder shakes, changed one of 32 cases drawn at random by over 0.01 eV: an interstitial H, by 0.08. None of those guests had a lone pair.", "segregation_energy_on_the_lowest_site_found_in_the_fault's_own_layers_eV": {"r2SCAN": 0.009, "HSE06": 0.003, "PBEsol": 0.001}, "agreement": "Every method is within 0.01 of zero.", "lowest_site_near_the_fault": {"height_ang": 3.07, "segregation_energy_eV": {"r2SCAN": -0.043, "HSE06": -0.043, "PBEsol": -0.04}}, "sites": [{"height_ang": -0.97, "segregation_energy_eV": {"r2SCAN": 0.009, "HSE06": 0.003, "PBEsol": 0.001}, "r2SCAN": {"neighbours_ang": "1 In at 2.568, 2 In at 2.637, 1 P at 2.730, 1 P at 2.904, 2 In at 2.944, 1 P at 2.987, 2 P at 3.042", "bader_charge_e": -0.07, "gap_on_a_mesh_that_misses_the_band_edges_eV": 1.56}}, {"height_ang": -1.13, "segregation_energy_eV": {"r2SCAN": 0.123}, "r2SCAN": {"neighbours_ang": "1 In at 2.515, 2 P at 2.567, 1 P at 2.651, 2 In at 2.888, 1 In at 2.947, 2 P at 2.995, 1 In at 3.006", "bader_charge_e": -0.07, "gap_on_a_mesh_that_misses_the_band_edges_eV": 1.57}}, {"height_ang": 3.07, "segregation_energy_eV": {"r2SCAN": -0.043, "HSE06": -0.043, "PBEsol": -0.04}, "r2SCAN": {"neighbours_ang": "2 In at 2.635, 1 In at 2.665, 1 In at 2.678, 1 P at 2.935, 2 P at 2.946, 2 P at 2.968, 1 P at 2.989", "bader_charge_e": -0.07, "gap_on_a_mesh_that_misses_the_band_edges_eV": 1.58}}, {"height_ang": 5.22, "role": "the reference", "stands_at_eV": 0.0, "r2SCAN": {"neighbours_ang": "1 In at 2.594, 2 In at 2.619, 1 In at 2.636, 2 P at 2.914, 1 P at 2.949, 1 P at 2.960, 2 P at 2.979", "bader_charge_e": -0.07, "gap_on_a_mesh_that_misses_the_band_edges_eV": 1.58}}, {"height_ang": -7.3, "segregation_energy_eV": {"r2SCAN": 0.079}, "r2SCAN": {"neighbours_ang": "1 P at 2.587, 2 P at 2.602, 1 P at 2.619, 2 In at 2.926, 1 In at 2.958, 1 In at 2.969, 2 In at 2.994", "bader_charge_e": -0.07, "gap_on_a_mesh_that_misses_the_band_edges_eV": 1.58}}, {"height_ang": 7.32, "segregation_energy_eV": {"r2SCAN": 0.004}, "r2SCAN": {"neighbours_ang": "1 In at 2.590, 2 In at 2.614, 1 In at 2.639, 2 P at 2.928, 2 P at 2.956, 2 P at 2.988", "bader_charge_e": -0.07, "gap_on_a_mesh_that_misses_the_band_edges_eV": 1.58}}], "relaxation_volume_at_the_reference_from_the_cell's_pressure_r2SCAN_ang3": 3.8, "clean_fault_r2SCAN": {"energy_mJ_per_m2": 469, "expansion_along_the_normal_ang": 0.007, "volume_for_each_site_ang3": 25.77}, "perfect_crystal_r2SCAN": {"space_group": "F-43m (216)", "unstrained_cell_to_which_the_indices_refer": {"a_ang": 5.907, "b_ang": 5.907, "c_ang": 5.907, "alpha": 90.0, "beta": 90.0, "gamma": 90.0}, "bulk_modulus_at_fixed_shape_and_sites_GPa": 68, "unstrained_gap_eV": 1.03}, "structures_r2SCAN": {"about": "The atoms are those nearest the guest, in Å from it, with z along the fault's normal.", "cell_ang": [[0.0, 11.814, 0.0], [-12.53, 0.0, 0.0], [0.0, 0.0, 33.429]], "at_a_height_of_-0.97_ang": ["He 0.000 0.000 0.000", "In 0.000 1.361 -2.177", "In 2.164 -1.507 -0.032", "In -2.163 -1.507 -0.032", "P 0.001 1.902 1.959", "P 0.000 2.904 -0.031", "In -2.125 0.370 2.002", "In 2.127 0.370 2.002", "P 0.000 -2.987 -0.009", "P 2.082 -0.145 -2.213", "P -2.083 -0.145 -2.213", "P 0.001 -3.990 1.970", "In 0.002 -2.416 4.056"], "at_the_reference": ["He 0.000 0.000 0.000", "In 0.000 -1.513 2.108", "In -2.134 1.518 0.051", "In 2.134 1.518 0.051", "In 0.000 -1.479 -2.182", "P -2.092 0.016 -2.028", "P 2.092 0.016 -2.028", "P 0.000 -2.949 -0.041", "P 0.000 2.960 -0.045", "P -2.086 0.002 2.127", "P 2.085 0.003 2.127"]}, "run_times": ["r²SCAN relaxation of the perfect crystal, in the DFT code (2 atoms): 7 s on 8 vCPUs (AMD EPYC).", "a search of a boundary's structures on the learned potential PET-MAD (32 atoms): 33 s on 16 vCPUs (Intel Xeon).", "r²SCAN relaxation of a fault, with single points of it and of the perfect crystal, in the DFT code (32 atoms): 157 s on 16 vCPUs (AMD EPYC).", "a search of a guest's sites and forms on the learned potential PET-MAD (192 atoms): 261 s on 16 vCPUs (AMD EPYC).", "r²SCAN runs of the wide cell without a guest, in the DFT code, 2 runs (192 atoms): 20 to 101 s each on 16 vCPUs (AMD EPYC, AMD EPYC 9755).", "r²SCAN relaxation and single point of a guest at one site, in the DFT code, 9 runs (193 atoms): 275 to 890 s each on 16 vCPUs (AMD EPYC, Intel Xeon).", "HSE06 single points on r²SCAN's structures, in the DFT code (193 atoms): 1,119 s on 32 vCPUs (AMD EPYC).", "PBEsol search for the perfect crystal's volume, in the DFT code (2 atoms): 4 s on 8 vCPUs (AMD EPYC).", "PBEsol single points on r²SCAN's structures, in the DFT code, 3 runs (193 atoms): 191 to 276 s each on 16 vCPUs (AMD EPYC 9755, Intel Xeon)."]}